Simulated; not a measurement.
{"property": "local vibrational modes of a defect", "host": "SiGe, ordered as zinc blende (the real alloy is random)", "formula": "SiGe", "defect": "Sn on a site of Ge paired with an interstitial F", "symbol": "Sn_Ge–F_i", "charge": "+1", "space_group_of_the_host": "F-43m", "series": ["Local modes of an interstitial F paired with another defect, in SiGe, ordered as zinc blende (the real alloy is random)", "Local modes of Sn_Ge–F_i in SiGe, ordered as zinc blende (the real alloy is random), by charge", "Local modes of Sn_Ge–F_i(+1) across hosts"], "method": "Every value is calculated by DFT, and not measured, in the plane-wave PAW program VASP 6.6.1, and is in the meta-GGA r²SCAN unless it's under another method's name. The cell has 64 sites, on the lattice of r²SCAN in our DFT code, with a shifted 2×2×2 k-mesh, a cutoff of 500 eV and the PAW files F_GW_new, Ge_d, Si and Sn_d. Its charge has a uniform background, and its forces no correction for that. Each run began with a rough one in PBEsol, from neutral atoms, whose mismatch in charge can set off a BRMIX warning there. The form and spin that it starts from were the lowest at this charge in HSE06, in a search of many sites, shapes and spins in our DFT code, on an earlier build, in which this charge is stable for some Fermi levels. That leaves out states whose carrier spreads into the host's bands. Such a search misses a lower form in about 4% of cases. r²SCAN relaxed that start, and moved the light atom (F#1) by ±0.02 Å along three axes. The other force constants began as the perfect supercell's in r²SCAN, with guessed springs for new bonds. Those that a local mode needs were then calculated, by further moves along it, until at least 95% of it lay along calculated moves. That analysis is by our own code. To compare methods, r²SCAN, the screened hybrid HSE06 and the GGAs PBEsol and RPBE were each set to relax the defect in a cell of 64 sites with one k-point, and to move it there along the highest of those modes, up to three (only the highest of a degenerate set), allowing for a small change in their shape. All keep that one lattice. Each method's own would change its values. There is no dispersion term, spin–orbit coupling, temperature or zero-point expansion of the lattice.", "lab_check": "For modes of heavier atoms, r²SCAN passed a check against 45 measured lines in semiconductors, with none in an oxide. It found no mode for one. Its harmonic values of the rest were 2.0% off on average and 9% at worst, and its changes between defects in one host were 8% off, with the right sign in 269 of the 270 that were over 3%. HSE06 was about 2% off, and PBEsol and RPBE 3 to 4% too low. Over both H and heavier atoms, 45 isotope shifts were 4.6% off. Most of the measured lines were read in abstracts, reviews and tables, and no mode in a gap of the host's bands was among them.", "known_error": "No larger cell was tried in this host. In silicon, a cell of this size with this k-mesh mostly gave wavenumbers up to 3% lower than one of 216 sites, and another structure for H beside Pt or Ag. Harder PAW files at 950 eV changed 115 defects' modes by 0.5% on average and 7% at most. Moving every atom changed three defects' by at most 0.2%. A mode near a band's edge can count as local in one cell and not in another, and one can be missed if it's weakly localised, above all in a gap, or if it lies mostly on a displaced neighbour. Under 1,000 cm⁻¹ HSE06's values, which come from its forces, are now and then rough. ", "definitions": "A local mode here lies outside the perfect crystal's phonon bands (over 1% above their top, or in a gap and 2.5% clear of them), and has at least 30% of its kinetic energy on the light atoms and their neighbours. The defect's other atoms may have modes of their own, which are given apart, and only where they were calculated and lie over 2% above the bands. The point group is that of the atoms within about 3 Å of the defect, to 0.05 Å. Modes that it makes degenerate are given as one, at their mean, since the cell's shape and its k-points can split them, and can lower the point group too. Wavenumbers are harmonic unless they're called anharmonic, and are for each element's commonest isotope. Whether a mode shows in infrared absorption or Raman scattering isn't calculated. A light atom's force constants and own wavenumbers are with every other atom held, along its three principal axes, and aren't lines of a spectrum. Its quartiles are those of the wavenumbers among which its kinetic energy along that axis is shared once all atoms move. Inside the host's bands these are rough, since they rest mostly on the perfect crystal's force constants, and are no sharp lines. A small v is a vacancy.", "notes": ["The perfect host's force constants were calculated with the PAW file Ge_d_GW in place of Ge_d.", "The partly guessed force constants suggest a further mode above the host's bands, on the defect's other atoms. It wasn't calculated, and may be false."], "structure_in_r²SCAN": {"shape": "One Sn lies 0.75 Å from a 4-fold site of Ge, with 1 F at 2.14 Å and 3 Si at 2.49 to 2.52 Å. One F lies between the sites, with 1 Si at 1.68 Å and 1 Sn at 2.14 Å. Those two atoms are 2.14 Å apart.", "point_group": "C1, but within 0.15 Å of Cs", "atoms_Å": {"F#1": "0.000 0.000 0.000", "Si#2": "1.144 1.102 0.531", "Sn#3": "-0.920 -0.974 -1.663", "Ge#4": "2.267 2.217 -1.230", "Si#5": "1.038 -2.075 -2.740", "Si#6": "-2.028 0.980 -2.745"}, "largest_force_left_eV/Å": 0.006}, "electrons_in_r²SCAN": {"net_spin_μB": 0, "least_gap_within_one_spin_at_the_k_point_eV": 1.03, "energies_of_other_net_spins_above_it_unrelaxed_with_64_sites_and_one_k_point_eV": {"2 μB": 1.23}}, "top_of_the_host's_phonon_bands_in_r²SCAN": "416 cm⁻¹, from the force constants of a perfect cell of 216 sites.", "local_modes": [{"r²SCAN_wavenumber_cm⁻¹": 695, "degeneracy": 1, "lies": "67% above the host's phonon bands", "motion": "It mainly stretches Si#2–F#1.", "shares_of_its_kinetic_energy": {"F#1": 0.67, "Si#2": 0.33}, "moves_for_a_longest_of_1": {"F#1": "-0.65 -0.63 -0.42", "Si#2": "0.39 0.38 0.17"}, "changes_of_bonds_with_those_moves": {"F#1–Si#2": 1.57, "F#1–Sn#3": -0.91}, "direction_of_F#1's_move": "10° from a ⟨111⟩ direction", "isotopes_in_r²SCAN": [{"change": "³⁰Si in place of ²⁸Si at Si#2", "wavenumber_cm⁻¹": 687, "shift_cm⁻¹": -7.5}], "by_method_with_64_sites_and_one_k_point_cm⁻¹": {"r²SCAN": 694, "HSE06": 704, "PBEsol": 649, "RPBE": 645}, "methods'_range_as_%_of_their_mean": 8.7}, {"r²SCAN_wavenumber_cm⁻¹": 431, "degeneracy": 1, "lies": "4% above the host's phonon bands", "motion": "It's mostly a motion of other atoms, with under a tenth of its kinetic energy on F#1.", "shares_of_its_kinetic_energy": {"Si#2": 0.31, "Si#6": 0.14, "Si#5": 0.14, "Sn#3": 0.03}, "moves_for_a_longest_of_1": {"F#1": "-0.02 0.04 0.02", "Si#2": "0.73 -0.68 -0.07", "Sn#3": "-0.11 0.10 0.00", "Ge#4": "-0.06 0.05 0.02", "Si#5": "0.65 -0.07 -0.10", "Si#6": "0.03 -0.67 0.12"}, "isotopes_in_r²SCAN": [{"change": "³⁰Si in place of ²⁸Si at Si#2", "wavenumber_cm⁻¹": 429, "shift_cm⁻¹": -1.8}], "by_method_with_64_sites_and_one_k_point_cm⁻¹": {"r²SCAN": 431, "HSE06": 436, "PBEsol": 417, "RPBE": 424}, "methods'_range_as_%_of_their_mean": 4.5}, {"r²SCAN_wavenumber_cm⁻¹": 428, "degeneracy": 1, "lies": "3% above the host's phonon bands", "motion": "It's mostly a motion of other atoms, with under a tenth of its kinetic energy on F#1.", "shares_of_its_kinetic_energy": {"Si#2": 0.41, "Si#5": 0.15, "Ge#4": 0.08, "F#1": 0.02}, "moves_for_a_longest_of_1": {"F#1": "0.04 0.07 0.26", "Si#2": "0.51 0.19 -0.84", "Sn#3": "0.05 -0.03 -0.06", "Ge#4": "-0.08 -0.05 0.26", "Si#5": "-0.61 0.04 0.00", "Si#6": "0.00 -0.11 -0.07"}, "changes_of_bonds_with_those_moves": {"F#1–Sn#3": 0.29}, "isotopes_in_r²SCAN": [{"change": "³⁰Si in place of ²⁸Si at Si#2", "wavenumber_cm⁻¹": 423, "shift_cm⁻¹": -5.4}], "by_method_with_64_sites_and_one_k_point_cm⁻¹": {"r²SCAN": 430, "HSE06": 435, "PBEsol": 419, "RPBE": 425}, "methods'_range_as_%_of_their_mean": 3.9}, {"r²SCAN_wavenumber_cm⁻¹": 335, "degeneracy": 1, "lies": "in the gap between the host's phonon bands, from 244 to 345 cm⁻¹", "shares_of_its_kinetic_energy": {"Si#5": 0.26, "Si#2": 0.2, "F#1": 0.15, "Si#6": 0.11, "Sn#3": 0.04}, "moves_for_a_longest_of_1": {"F#1": "0.16 0.25 0.87", "Si#2": "0.47 0.44 0.57", "Sn#3": "-0.13 -0.09 -0.07", "Si#5": "0.12 -0.73 -0.67", "Si#6": "-0.45 0.18 -0.42"}, "changes_of_bonds_with_those_moves": {"F#1–Si#2": 0.24, "F#1–Sn#3": 1.01}}, {"r²SCAN_wavenumber_cm⁻¹": 331, "degeneracy": 1, "lies": "in the gap between the host's phonon bands, from 244 to 345 cm⁻¹", "shares_of_its_kinetic_energy": {"Si#2": 0.21, "Si#5": 0.18, "F#1": 0.16, "Si#6": 0.14, "Sn#3": 0.06}, "moves_for_a_longest_of_1": {"F#1": "0.29 0.34 0.90", "Si#2": "0.52 0.52 0.61", "Sn#3": "-0.09 -0.11 -0.20", "Si#5": "-0.03 0.64 0.61", "Si#6": "0.56 -0.05 0.54"}, "changes_of_bonds_with_those_moves": {"F#1–Si#2": 0.19, "F#1–Sn#3": 1.22}}], "modes_above_the_bands_on_the_defect's_other_atoms": [{"r²SCAN_wavenumber_cm⁻¹": 427, "atom_with_the_largest_share": "Si (29%), 3.6 Å from the nearest light atom, with Ge at 2.38 Å, Ge at 2.38 Å, Ge at 2.40 Å and Sn at 2.49 Å"}], "light_atoms_in_r²SCAN": [{"atom": "F#1", "neighbours_Å": {"Si#2": 1.675, "Sn#3": 2.136}, "angle_between_them_°": 147, "principal_axes": [{"axis": "-0.63 -0.62 -0.47", "force_constant_eV/Å²": 24.7, "own_wavenumber_cm⁻¹": 594, "quartiles_cm⁻¹": [340, 690, 690]}, {"axis": "-0.39 -0.27 0.88", "force_constant_eV/Å²": 2.66, "own_wavenumber_cm⁻¹": 195, "quartiles_cm⁻¹": [110, 160, 200]}, {"axis": "-0.67 0.74 -0.07", "force_constant_eV/Å²": 0.96, "own_wavenumber_cm⁻¹": 117, "quartiles_cm⁻¹": [30, 90, 160]}]}], "bonds_by_method_with_64_sites_and_one_k_point_Å": {"F#1–Si#2": {"r²SCAN": 1.676, "HSE06": 1.671, "PBEsol": 1.696, "RPBE": 1.702}}, "host_crystal": {"primitive_cell_Å": ["2.7734 -2.7734 0.0000", "-2.7734 0.0000 -2.7734", "2.7734 2.7734 0.0000"], "supercell_matrices": {"64 sites": [[2, 4, 2], [2, 0, 2], [2, 0, -2]]}}, "run_times": ["r²SCAN relaxation, force constants and local modes, in VASP, in the small cell, on a 2×2×2 k-mesh (65 atoms): 10,313 s on 32 vCPUs (Intel Xeon).", "r²SCAN relaxation and displacements, in VASP, in the small cell (65 atoms): 1,028 s on 16 vCPUs (AMD EPYC).", "HSE06 relaxation and displacements, in VASP, in the small cell (65 atoms): 2,151 s on 32 vCPUs (Intel Xeon).", "PBEsol relaxation and displacements, in VASP, in the small cell (65 atoms): 367 s on 16 vCPUs (AMD EPYC).", "RPBE relaxation and displacements, in VASP, in the small cell (65 atoms): 487 s on 16 vCPUs (AMD EPYC).", "r²SCAN single point at another spin, in VASP, in the small cell (65 atoms): 130 s on 16 vCPUs (AMD EPYC)."]}